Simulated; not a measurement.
{"property": "nucleation of a metal on a surface: a small cluster, flat against heaped", "metal": "In", "atoms": 4, "substrate": "bare Ge(100), with buckled dimers (p(2×2))", "series": ["In clusters on bare Ge(100), with buckled dimers (p(2×2)), by the number of atoms", "Clusters of 4 atoms on bare Ge(100), with buckled dimers (p(2×2)), by the metal", "Clusters of 4 In atoms, by the substrate"], "slab": "The slab was cut from the bulk crystal, with 7 atomic layers and an H-capped back. The lowest 2 layers and their H are held. Its cell has 72 atoms. The p(2×2) buckling stands in for the real face's closely related c(4×2).", "method": "Plane-wave PAW DFT, with a dipole correction, a 2×2 k-mesh shifted off Γ and 0.03 eV of Gaussian smearing, from which the energies are extrapolated to none. r²SCAN+rVV10 (cutoff 510 eV) chose the structures. PBEsol (510 eV) and rev-vdW-DF2 (510 eV) relaxed those again wherever they give a value, with no wider search. All are on r²SCAN+rVV10's lattice. HSE06+D3(BJ) (510 eV) gives single points on r²SCAN+rVV10's structures. In the DFT code each final energy had a search for lower electronic states with collinear spins, which doesn't try every magnetic order. There is no spin–orbit, zero-point or thermal term, and no vibrations were calculated. The free atom is in each method's lowest state, which needn't be the real atom's.", "search": "The learned potentials PET-MAD-S v1.6.0 and PET-OMat-S v1.0.0 (with D3) and a third one relaxed 490 random, grown and altered starts, and any that split or came within 4.3 Å of its periodic image was dropped. r²SCAN+rVV10 at 450 eV on a 1×1 k-mesh shifted off Γ began to relax 18 of their low structures, and went on with 8, of which 4 had the full settings. A potential also chose some of the relaxations' steps, but every structure here ends on DFT's own forces (at most 0.06 eV/Å, or 0.08 in the other relaxed methods). In rev-vdW-DF2 the lone adatom is a lower one, at another site or spin than the one that is printed, from a separate search for its diffusion in the same cell. The clusters had no such search, so that is left out of the agreement on the binding's sign.", "definitions": "A cluster is heaped if an atom sits on top of others, or stands over 1.2 Å above one and clearly further from the slab, so an upright one counts. Any other is called flat, and can be tilted, puckered or even three-dimensional. Either may be a saddle. One under which a bond of the slab has parted counts apart, as reacted. Reactions, alloying and defects weren't searched for. But for their difference, the energies are of the lower of flat and heaped, and a positive binding is a gain.", "known_errors": "This method missed our own marks against measurements. In r²SCAN+rVV10, dimers' binding on metals had a median error of 47% (0.09 eV; always guessing the measured median gives 34%), too strong in 6 of 14, with the right sign in 10 of 11 changes over 0.1 eV. Lone atoms' binding, nearly all on metals, had a median error of 26% (0.53 eV; always guessing the measured median gives 15%), too strong in 21 of 26, with the right sign in 48 of 62 changes over 0.1 eV. Whether the flat cluster of six is the lower gave the observed wetting in 50 of 59 pairs, and wrongly said 'wets' in 9 and 'does not wet' in 0, while guessing that metals alone are wetted gets 50. No nitride, silica or passivated face was among these. A search of twice the effort from another seed, on 25 random pairs of this sort, ended over 0.1 eV lower for 8 of 129 structures and as much higher for 1 (by at most 1.2 eV, or 11% of that one's binding against free atoms). It found 6 forms that the first hadn't, and missed 3. With a denser mesh (and a metal one layer thicker) or a wider sheet, the binding per atom of 12 clusters of four against free atoms moved by at most 0.09 eV (2%). Heaped less flat moved by at most 0.11 eV (10% of its mean size), but for one case whose new search missed the lowest heap, by 2.0 eV.", "doubts": ["Some of these results are doubtful; see the notes after them."], "energies_eV": {"heaped less flat, for the whole cluster (positive if flat is lower)": {"r²SCAN+rVV10": 1.37, "PBEsol": 1.32, "rev-vdW-DF2": 1.03, "HSE06+D3(BJ)": 1.07}, "binding per atom, against lone adatoms": {"r²SCAN+rVV10": 0.35, "PBEsol": 0.27, "rev-vdW-DF2": 0.11, "HSE06+D3(BJ)": 0.35}, "binding of the last atom, against a lone adatom": {"r²SCAN+rVV10": 0.35, "PBEsol": 0.4, "rev-vdW-DF2": 0.23}, "binding per atom, against free atoms": {"r²SCAN+rVV10": 2.88, "PBEsol": 2.85, "rev-vdW-DF2": 2.55, "HSE06+D3(BJ)": 2.79}, "binding against two clusters, of 2 and 2 atoms": {"r²SCAN+rVV10": 0.07, "PBEsol": 0.12, "rev-vdW-DF2": 0.06, "HSE06+D3(BJ)": 0.0}}, "agreement_on_the_sign": {"heaped less flat, for the whole cluster (positive if flat is lower)": "all 4 methods agree", "binding per atom, against lone adatoms": "all 3 methods agree"}, "structures_in_r²SCAN+rVV10": {"surface_cell_ang": [[11.31, 0.0], [0.0, 11.31]], "flat": {"shape": "a line", "raised_atoms": 0, "distances_between_neighbours_ang": [2.95, 3.27, 3.27], "each_atom's_nearest_in_the_slab_ang": ["Ge 2.81, Ge 2.81", "Ge 2.75, Ge 2.75, Ge 3.06", "Ge 2.75, Ge 2.75, Ge 3.06", "Ge 2.81, Ge 2.81"], "heights_over_the_clean_slab's_highest_atom_but_H_ang": [1.7, 1.11, 1.11, 1.7], "largest_move_of_a_slab_atom_but_H_ang": 0.65, "bader_charge_e": 1.34, "atoms'_Hirshfeld_moments_muB": [0.1, 0.0, 0.0, -0.1], "moment_of_the_cell_muB": 0.0, "highest_filled_and_lowest_empty_level_on_the_mesh_from_the_vacuum_eV": [-4.08, -3.93], "binding_within_the_cluster_lifted_off_and_frozen_eV": 3.8, "binding_of_that_frozen_cluster_to_the_slab_eV": 7.72, "distance_to_its_periodic_image_ang": 6.6, "atoms_from_its_middle_ang": ["In -3.32 3.32 0.30", "In -1.04 1.05 -0.30", "In 1.04 -1.05 -0.29", "In 3.32 -3.32 0.29"], "nearest_slab_atoms_ang": ["Ge -0.57 3.27 -1.84", "Ge 0.57 -3.27 -1.84", "Ge -3.27 0.57 -1.83", "Ge 3.27 -0.57 -1.83", "Ge -5.12 2.37 -1.65", "Ge 5.12 -2.37 -1.65", "Ge 2.37 -5.12 -1.65", "Ge -2.37 5.12 -1.65", "Ge -1.48 1.48 -3.29", "Ge 1.48 -1.48 -3.29"]}, "heaped": {"shape": "three-dimensional", "raised_atoms": 1, "distances_between_neighbours_ang": [2.85, 2.85, 3.1, 3.2, 3.35, 3.36], "each_atom's_nearest_in_the_slab_ang": ["Ge 2.79, Ge 2.80", "Ge 2.65", "Ge 2.64", "Ge 5.03"], "heights_over_the_clean_slab's_highest_atom_but_H_ang": [0.92, 1.86, 1.85, 3.72], "largest_move_of_a_slab_atom_but_H_ang": 0.99, "bader_charge_e": 0.83, "atoms'_Hirshfeld_moments_muB": [0.0, 0.0, 0.0, 0.0], "moment_of_the_cell_muB": 0.0, "highest_filled_and_lowest_empty_level_on_the_mesh_from_the_vacuum_eV": [-4.47, -3.85], "binding_within_the_cluster_lifted_off_and_frozen_eV": 4.67, "binding_of_that_frozen_cluster_to_the_slab_eV": 5.48, "distance_to_its_periodic_image_ang": 8.3, "atoms_from_its_middle_ang": ["In 1.22 1.23 -1.17", "In -1.88 0.38 -0.23", "In 0.38 -1.88 -0.24", "In 0.28 0.27 1.63"], "nearest_slab_atoms_ang": ["Ge 0.74 -3.08 -2.56", "Ge -3.08 0.74 -2.56", "Ge -0.09 3.43 -2.28", "Ge 3.43 -0.09 -2.27"]}}, "states_in_HSE06+D3(BJ)": {"flat": {"moment_of_the_cell_muB": 0.0, "highest_filled_and_lowest_empty_level_on_the_mesh_from_the_vacuum_eV": [-4.07, -3.76]}, "heaped": {"moment_of_the_cell_muB": 0.0, "highest_filled_and_lowest_empty_level_on_the_mesh_from_the_vacuum_eV": [-4.51, -3.6]}, "clean slab": {"band_edges_from_the_vacuum_on_a_2x2_mesh_through_Gamma_eV": [-5.05, -4.41]}, "D3's_part_of_heaped_less_flat_which_can_jump_with_coordination_eV": -0.03}, "lone_adatom": {"binding_against_the_free_atom_eV": {"r²SCAN+rVV10": 2.53, "PBEsol": 2.58, "rev-vdW-DF2": 2.44, "HSE06+D3(BJ)": 2.43}, "in_r²SCAN+rVV10": {"each_atom's_nearest_in_the_slab_ang": ["Ge 2.74, Ge 2.77, Ge 3.12"], "heights_over_the_clean_slab's_highest_atom_but_H_ang": [1.28], "largest_move_of_a_slab_atom_but_H_ang": 0.48, "bader_charge_e": 0.43, "atoms'_Hirshfeld_moments_muB": [0.0], "moment_of_the_cell_muB": 1.0, "highest_filled_and_lowest_empty_level_on_the_mesh_from_the_vacuum_eV": [-4.59, -4.15]}}, "free_atom's_unpaired_electrons": {"r²SCAN+rVV10": 1.0, "PBEsol": 1.0, "rev-vdW-DF2": 1.0, "HSE06+D3(BJ)": 1.0}, "clean_slab_in_r²SCAN+rVV10": {"band_edges_from_the_vacuum_on_a_2x2_mesh_through_Gamma_eV": [-4.95, -4.65]}, "other_runs": "Those of the lone adatom, the clean slab and the other references are in this pair's record of two atoms, and each smaller cluster's in its own.", "notes_on_the_results": {"doubts": ["Under the flat cluster of 3, a slab atom over 4.5 Å away moved by 0.5 Å, so its energy may include a change of the surface itself.", "Under the heaped cluster, a slab atom over 4.5 Å away moved by 1.0 Å, so its energy may include a change of the surface itself."]}, "run_times": ["relaxations with a learned potential, and not DFT, 5 runs (76 atoms): 1 to 15 s each on one shared H100.", "search for a cluster's structures on the learned potential PET-MAD-S v1.6.0 (76 atoms): 350 s on 8 vCPUs (AMD EPYC).", "search for a cluster's structures on the learned potential PET-OMat-S v1.0.0 (76 atoms): 356 s on 8 vCPUs (AMD EPYC).", "r²SCAN+rVV10 points of a first look at a cluster, in the DFT code, 10 runs (76 atoms): 11 to 17 s each on one H100.", "r²SCAN+rVV10 points of a first look at a cluster (first steps chosen on PET-MAD-S v1.6.0, corrected to them), in the DFT code, 5 runs (76 atoms): 19 to 34 s each on one H100.", "r²SCAN+rVV10 points of a first look at a cluster (first steps chosen on PET-OMat-S v1.0.0, corrected to them), in the DFT code, 3 runs (76 atoms): 18 to 27 s each on one H100.", "r²SCAN+rVV10 points that relax a cluster (first steps chosen on PET-MAD-S v1.6.0, corrected to them), in the DFT code, 2 runs (76 atoms): 16 to 22 s each on one H100.", "r²SCAN+rVV10 points that relax a cluster (first steps chosen on PET-OMat-S v1.0.0, corrected to them), in the DFT code, 3 runs (76 atoms): 18 to 27 s each on one H100.", "r²SCAN+rVV10 points that relax a cluster, in the DFT code, 2 runs (76 atoms): 8 to 9 s each on one H100.", "r²SCAN+rVV10 points that relax a cluster, with the search for lower states, in the DFT code (76 atoms): 35 s on one H100.", "r²SCAN+rVV10 points that relax a cluster, with the search for lower states (first steps chosen on PET-MAD-S v1.6.0, corrected to them), in the DFT code, 2 runs (76 atoms): 28 to 42 s each on one H100.", "r²SCAN+rVV10 points that relax a cluster, with the search for lower states (first steps chosen on PET-OMat-S v1.0.0, corrected to them), in the DFT code (76 atoms): 26 s on one H100.", "PBEsol points that relax a cluster, with the search for lower states (first steps chosen on PET-MAD-S v1.6.0, corrected to them), in the DFT code (76 atoms): 32 s on one H100.", "rev-vdW-DF2 points that relax a cluster, with the search for lower states (first steps chosen on PET-MAD-S v1.6.0, corrected to them), in the DFT code (76 atoms): 43 s on one H100.", "HSE06+D3(BJ) single point of a cluster on its slab, with the search for lower states, in the DFT code, 2 runs (76 atoms): 45 to 68 s each on one H100.", "r²SCAN+rVV10 single points of a cluster lifted off its slab, with the search for lower states, in the DFT code, 2 runs (4 atoms): 12 to 21 s each on one H100.", "PBEsol points that relax a cluster, with the search for lower states (first steps chosen on PET-OMat-S v1.0.0, corrected to them), in the DFT code (76 atoms): 24 s on one H100.", "rev-vdW-DF2 points that relax a cluster, with the search for lower states (first steps chosen on PET-OMat-S v1.0.0, corrected to them), in the DFT code (76 atoms): 27 s on one H100."]}